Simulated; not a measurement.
{"property": "how strain changes a point defect's energies", "host": "α-quartz", "formula": "SiO2", "defect": "S on a site of O paired with a vacancy of Si", "symbol": "S_O–v_Si", "method": "Plane-wave PAW DFT, in a supercell of 144 sites with one k-point away from Γ, Gaussian smearing of 0.01 eV and no symmetry, at 0 K and without vibrations, dispersion or spin–orbit coupling. Each charge starts from its own lowest site, structure and spin, which a search of many sites, rebonded shapes and random moves had found in r²SCAN and HSE06, without strain and with an older build. HSE06 relaxed the atoms to 0.005 eV/Å without strain, and to 0.01 at each strain of the series. DD-r²SCAN and r²SCAN each moved the atoms again, without strain. Each method has its own lattice and elastic constants, and its cutoff's middle is 510 eV in HSE06, 570 eV in DD-r²SCAN and 570 eV in r²SCAN. DD-r²SCAN is a dielectric-dependent global hybrid on r²SCAN, whose 41.7% of exact exchange is the inverse of r²SCAN's optical permittivity. G₀W₀ gives only the slope of the host's gap, on r²SCAN's orbitals and lattice and among 4×4×2 k-points, and warned that its gap or screening isn't converged. Each relaxed cell was searched for lower electronic states. A strained one starts from the unstrained structure and magnetic order, so another form may come lower under strain. Dipoles come from the stress less the perfect supercell's, averaged over the defect's own symmetry. Charged formation energies have Kumagai and Oba's correction, with r²SCAN's static permittivity and its slope in the strain. Their dipoles take the band edge's own slope, in place of the program's estimated offset.", "known_error": "Against measurements, and as a share of their mean size, HSE06 missed the volumes of 12 dopants in Si, Ge, GaAs and diamond by 20% on average, the pressure shifts of 16 levels in Si, Ge, GaAs and InP by 19%, and the traceless dipoles of 6 defects in Si and diamond by 26%, with every clear sign right. Most of those levels' shifts are largely the band's own. No other host was checked, and so no oxide or nitride.", "definitions": "Strain and stress are positive in tension. The conventional cell's a lies along x and its b in the plane of x and y, and tensors are listed as xx, yy, zz, yz, xz and xy. The elastic dipole is minus the formation energy's slope in the strain, with the atoms' chemical potentials fixed. The relaxation volume is that energy's slope in the pressure, where 1 Å³ is 6.24 meV/GPa. It's the crystal's change of volume at a fixed number of sites. An atom's listed neighbours are only its nearest, and may leave out bonds that are over about a tenth longer. So these volumes and the series leave out the new site that a vacancy's atom may take elsewhere, which its formation volume and enthalpy would include. A charged defect's values depend on where its electrons go, and have the Fermi level tied to the valence band's top unless they name the conduction band. Where a strain splits either edge, dipoles and slopes take its mean, while the series takes the highest valence state and the lowest conduction one. Under biaxial strain the crystal is a film on the named plane with a free face, and under uniaxial stress a bar along the named direction with free sides, both by linear elasticity. Slopes are for the printed orientation under each equivalent plane or direction. The series takes at each sign the one that lowers the energy most, as if the defect could turn. Each charge is oriented and turned by itself, so the difference of two charges' printed slopes needn't be a level's. The values hold only for the printed form and its copies under the host's symmetry. Any form on an unlike site or along an unlike bond wasn't strained, though it can lie close in energy and have slopes of the other sign.", "notes": ["In this host relaxation volumes, and the slopes that follow from them, can depend on the supercell's size. In r²SCAN a larger supercell changed 5 of 14 tested states' relaxation volumes in this host by 12 to 26%.", "A charged state's volume from the pressure series' energies is rough in this host. A level that involves a strongly relaxed state can depend on the cell. ", "By the search it can also take the charge -4, at which it wasn't strained.", "In HSE06 even the far atoms around the charge 0 moved by a mean 0.13 Å, so its dipole probably depends on the supercell.", "At a biaxial strain of +1% in HSE06, the charge 0 may have changed its form, as an atom moved 0.50 Å.", "The series has no value for the charge 0 at a biaxial strain of +2%, since the whole supercell distorted, so the strained host may not be stable around it.", "In HSE06 even the far atoms around the charge -2 moved by a mean 0.13 Å, so its dipole probably depends on the supercell.", "In HSE06 the relaxation volume of the charge -2 is -4.2 Å³ by the energies at the two pressures, against -6.2 by the stress, so it's unsure or changes quickly with the volume."], "host_crystal": {"space_group": "P3_221", "a_b_c_Å": {"HSE06": [4.982, 4.982, 5.467], "DD-r²SCAN": [4.904, 4.904, 5.392], "r²SCAN": [4.919, 4.919, 5.416]}, "volume_per_atom_Å3": {"HSE06": 13.06, "DD-r²SCAN": 12.48, "r²SCAN": 12.61}, "bulk_modulus_GPa": {"HSE06": 32, "DD-r²SCAN": 36, "r²SCAN": 38}, "elastic_constants_in_HSE06_GPa": {"C11": 87, "C12": -3, "C13": 7, "C14": 20, "C24": -20, "C33": 94, "C44": 55, "C56": 20, "C66": 45}, "band_gap_eV": {"HSE06": 7.7, "DD-r²SCAN": 10.63, "r²SCAN": 6.61}, "gap_under_pressure_meV_per_GPa": {"HSE06": 105.0, "DD-r²SCAN": 129.0, "r²SCAN": 93.1, "G₀W₀": 77.2}, "dipole_to_add_per_unit_charge_for_the_conduction_band_in_HSE06_eV": [3.5, 3.5, 3.0, 0.0, 0.0, 0.0]}, "states": [{"charge": 2, "net_spin_μB": 0, "structure_in_HSE06": {"point_group_within_0.1_Å": "1", "in_words": "One S lies between the sites, with 3 O at 1.53 to 1.55 Å. One Si lies between the sites, with 3 O at 1.58 to 1.60 Å and 1 O at 1.82 Å. A site of Si, which in the perfect crystal has 4 neighbours at a mean 1.61 Å, is empty, with 3 O at 1.45 to 1.52 Å from its middle. A site of Si, which in the perfect crystal has 4 neighbours at a mean 1.61 Å, is empty, with 3 O at 1.75 to 1.86 Å from its middle. In all, the count of empty sites is 3, and that of guests and atoms off their own sites 2. The host's other largest moves are O by 0.52 Å, O by 0.52 Å, O by 0.52 Å and O by 0.47 Å.", "nearest_atoms_Å": ["S 0.92 -2.13 1.49", "Si -1.45 1.73 -1.81", "O -0.33 -1.27 1.69", "O 1.01 -2.13 -0.05", "O 2.04 -1.13 1.88", "O -1.80 2.35 -0.40", "O 0.07 1.97 -2.26", "O -1.82 0.20 -1.93", "O -2.40 2.70 -3.02", "O -2.46 4.49 -4.99"]}, "Bader_charges_and_volumes_in_HSE06": "S +2.72 e and 10.5 Å³; Si +3.33 e and 2.9 Å³; the perfect host's O -1.68 e and 18.2 Å³; the perfect host's Si +3.35 e and 2.7 Å³", "elastic_dipole_eV": {"HSE06": [-7.4, 2.3, -3.2, -0.7, -0.3, 0.8], "DD-r²SCAN": [-5.6, 3.3, -1.9, -0.3, 0.3, 1.5], "r²SCAN": [-4.1, 3.1, -1.1, 0.2, 0.6, 1.6]}, "relaxation_volume_Å3": {"HSE06": -13.6, "DD-r²SCAN": -6.0, "r²SCAN": -2.6}, "relaxation_volume_with_the_Fermi_level_at_the_conduction_band_Å3": {"HSE06": 20.0, "DD-r²SCAN": 35.3, "r²SCAN": 27.2}, "slopes_of_the_formation_energy": {"meV_per_%_of_biaxial_strain": {"(0 0 1)": {"HSE06": 46, "DD-r²SCAN": 20, "r²SCAN": 7}}, "meV_per_%_of_strain_under_uniaxial_stress": {"[1 0 0]": {"HSE06": 70, "DD-r²SCAN": 58, "r²SCAN": 46}, "[1 1 0]": {"HSE06": -10, "DD-r²SCAN": -30, "r²SCAN": -33}, "[0 1 0]": {"HSE06": 6, "DD-r²SCAN": -3, "r²SCAN": -4}}}}, {"charge": 0, "net_spin_μB": 0, "structure_in_HSE06": {"point_group_within_0.1_Å": "1", "in_words": "One S lies between the sites, with 2 O at 1.60 to 1.61 Å. One O lies between the sites, with 2 Si at 1.63 to 1.78 Å. One Si lies between the sites, with 2 O at 1.61 Å and 2 O at 1.78 to 1.79 Å. A site of O, which in the perfect crystal has 2 neighbours at a mean 1.61 Å, is empty, with 1 Si at 1.45 Å from its middle. A site of Si, which in the perfect crystal has 4 neighbours at a mean 1.61 Å, is empty, with 1 O at 1.07 Å and 1 O at 1.81 Å from its middle. A site of Si, which in the perfect crystal has 4 neighbours at a mean 1.61 Å, is empty, with 2 O at 1.48 to 1.55 Å from its middle. In all, the count of empty sites is 5, and that of guests and atoms off their own sites 4. The host's other largest moves are O by 0.67 Å, O by 0.62 Å, O by 0.60 Å and O by 0.59 Å.", "nearest_atoms_Å": ["O -0.06 0.84 -1.13", "Si -0.87 -0.07 0.16", "O -0.61 0.94 1.39", "S 1.24 -1.45 -0.38", "O -1.30 -1.44 1.22", "Si -0.29 1.66 -2.52", "O 2.26 -0.30 0.10", "O 1.43 -1.45 -1.98", "O -2.33 0.09 -0.50", "O 0.98 2.27 -3.43", "O -3.21 -3.28 1.58"]}, "Bader_charges_and_volumes_in_HSE06": "S +1.31 e and 16.5 Å³; O -1.65 e and 17.0 Å³; Si +3.23 e and 3.6 Å³", "elastic_dipole_eV": {"HSE06": [-1.2, -1.7, -13.9, 8.2, 8.6, -4.7], "DD-r²SCAN": [-0.4, 0.2, -13.1, 8.2, 8.5, -2.7], "r²SCAN": [0.2, 1.2, -11.8, 7.5, 8.0, -1.6]}, "relaxation_volume_Å3": {"HSE06": -25.4, "DD-r²SCAN": -16.8, "r²SCAN": -11.4}, "slopes_of_the_formation_energy": {"meV_per_%_of_biaxial_strain": {"(0 0 1)": {"HSE06": 9, "DD-r²SCAN": -19, "r²SCAN": -42}}, "meV_per_%_of_strain_under_uniaxial_stress": {"[1 0 0]": {"HSE06": 33, "DD-r²SCAN": 29, "r²SCAN": 15}, "[1 1 0]": {"HSE06": 60, "DD-r²SCAN": 30, "r²SCAN": 7}, "[0 1 0]": {"HSE06": -80, "DD-r²SCAN": -84, "r²SCAN": -74}}}}, {"charge": -2, "net_spin_μB": 0, "structure_in_HSE06": {"point_group_within_0.1_Å": "1", "in_words": "One S lies between the sites, with 1 O at 1.69 Å and 1 Si at 2.14 Å. One O lies between the sites, with 1 Si at 1.60 Å and 1 Si at 1.78 Å. One Si lies between the sites, with 4 O at 1.64 to 1.93 Å and 1 S at 2.14 Å. A site of O, which in the perfect crystal has 2 neighbours at a mean 1.61 Å, is empty, with 1 Si at 1.36 Å from its middle. A site of Si, which in the perfect crystal has 4 neighbours at a mean 1.61 Å, is empty, with 1 O at 1.13 Å and 2 O at 1.72 to 1.75 Å from its middle. A site of Si, which in the perfect crystal has 4 neighbours at a mean 1.61 Å, is empty, with 1 O at 1.46 Å and 1 O at 1.97 Å from its middle. In all, the count of empty sites is 4, and that of guests and atoms off their own sites 3. The host's other largest moves are O by 0.67 Å, O by 0.64 Å, O by 0.64 Å and O by 0.62 Å.", "nearest_atoms_Å": ["O -0.24 1.14 -0.67", "Si -1.02 0.15 0.57", "S 0.70 -1.09 0.83", "O -1.71 -1.26 1.69", "Si -0.44 1.78 -2.13", "O 2.07 -0.22 0.36", "O -2.44 0.11 -0.23", "O -1.16 1.25 1.78", "O 1.18 -1.09 -2.40", "O 0.81 2.40 -3.04", "O -0.10 3.97 -5.05"]}, "Bader_charges_and_volumes_in_HSE06": "S -0.13 e and 23.7 Å³; O -1.65 e and 16.9 Å³; Si +3.24 e and 3.2 Å³", "elastic_dipole_eV": {"HSE06": [1.4, -0.4, -5.5, 9.1, 1.3, -3.1], "DD-r²SCAN": [3.6, 0.0, -4.6, 9.4, 1.2, -1.7], "r²SCAN": [3.6, 0.9, -4.1, 8.7, 1.4, -1.1]}, "relaxation_volume_Å3": {"HSE06": -6.2, "DD-r²SCAN": -0.1, "r²SCAN": 2.3}, "relaxation_volume_with_the_Fermi_level_at_the_conduction_band_Å3": {"HSE06": -39.8, "DD-r²SCAN": -41.4, "r²SCAN": -27.6}, "slopes_of_the_formation_energy": {"meV_per_%_of_biaxial_strain": {"(0 0 1)": {"HSE06": -18, "DD-r²SCAN": -43, "r²SCAN": -55}}, "meV_per_%_of_strain_under_uniaxial_stress": {"[1 0 0]": {"HSE06": 16, "DD-r²SCAN": 0, "r²SCAN": -8}, "[1 1 0]": {"HSE06": 11, "DD-r²SCAN": -7, "r²SCAN": -15}, "[0 1 0]": {"HSE06": -53, "DD-r²SCAN": -49, "r²SCAN": -46}}}}], "levels": [{"transition": "(+2/0)", "above_the_valence_band_eV": {"HSE06": 3.92, "DD-r²SCAN": 5.63, "r²SCAN": 2.95}, "growth_of_its_distance_from_the_valence_band_meV_per_GPa": {"HSE06": -37, "DD-r²SCAN": -34, "r²SCAN": -27}, "growth_of_its_distance_from_the_conduction_band_meV_per_GPa": {"HSE06": 142, "DD-r²SCAN": 163, "r²SCAN": 120}}, {"transition": "(0/-2)", "above_the_valence_band_eV": {"HSE06": 5.36, "DD-r²SCAN": 7.18, "r²SCAN": 4.48}, "growth_of_its_distance_from_the_valence_band_meV_per_GPa": {"HSE06": 60, "DD-r²SCAN": 52, "r²SCAN": 43}, "growth_of_its_distance_from_the_conduction_band_meV_per_GPa": {"HSE06": 45, "DD-r²SCAN": 77, "r²SCAN": 50}}], "agreement_of_the_methods": "Each of the defect's volumes and slopes has 3 methods. Of the 20 that aren't close to zero, they differ on the sign of 4 (the biaxial slope for the charge 0 on (0 0 1), the volume of the charge -2, the uniaxial slope for the charge -2 on [1 0 0] and the uniaxial slope for the charge -2 on [1 1 0]), and their range is a median 55% of the largest size. They agree on the order of the charges' volumes.", "series_in_HSE06": {"hydrostatic_pressure": {"volume_change_%": [-1.5, 0.0, 1.5], "pressure_GPa": [0.52, 0.0, -0.45], "band_gap_eV": [7.754, 7.702, 7.649], "charge_+2": {"change_in_formation_energy_meV": [-31, 0, 48], "the_same_at_the_conduction_band_meV": [73, 0, -58], "mean_distance_from_S_to_its_3_nearest_O_Å": [1.541, 1.542, 1.542], "mean_distance_from_an_empty_site_of_Si_to_its_neighbours_less_any_that_has_left_its_site_Å": [1.643, 1.654, 1.664]}, "charge_0": {"change_in_formation_energy_meV": [-72, 0, 85], "mean_distance_from_S_to_its_2_nearest_O_Å": [1.603, 1.606, 1.61], "mean_distance_from_an_empty_site_of_Si_to_its_neighbours_less_any_that_has_left_its_site_Å": [1.48, 1.478, 1.484]}, "charge_-2": {"change_in_formation_energy_meV": [-10, 0, 16], "mean_distance_from_S_to_its_1_nearest_O_Å": [1.69, 1.69, 1.691], "mean_distance_from_an_empty_site_of_Si_to_its_neighbours_less_any_that_has_left_its_site_Å": [1.616, 1.624, 1.634]}, "(+2/0)_above_the_valence_band_eV": [3.895, 3.916, 3.934], "(0/-2)_above_the_valence_band_eV": [5.388, 5.357, 5.322]}, "biaxial_strain_on_(0 0 1)": {"strain_%": [-2.0, -1.0, 0.0, 1.0, 2.0], "stress_GPa": [-1.82, -0.88, 0.0, 0.78, 1.53], "volume_change_per_unit_strain": 1.85, "band_gap_eV": [7.834, 7.768, 7.702, 7.633, 7.55], "rise_of_the_valence_top_beyond_its_mean_slope_meV": [-1, -1, 0, 4, 21], "charge_+2": {"change_in_formation_energy_meV": [-56, -33, 0, 55, 164], "the_same_at_the_conduction_band_meV": [207, 98, 0, -83, -141], "mean_distance_from_S_to_its_3_nearest_O_Å": [1.541, 1.541, 1.542, 1.543, 1.544], "mean_distance_from_an_empty_site_of_Si_to_its_neighbours_less_any_that_has_left_its_site_Å": [1.628, 1.641, 1.654, 1.667, 1.681]}, "charge_0": {"change_in_formation_energy_meV": [7, -4, 0, -20, null], "mean_distance_from_S_to_its_2_nearest_O_Å": [1.6, 1.603, 1.606, 1.63, null], "mean_distance_from_an_empty_site_of_Si_to_its_neighbours_less_any_that_has_left_its_site_Å": [1.478, 1.478, 1.478, 1.555, null]}, "charge_-2": {"change_in_formation_energy_meV": [62, 27, 0, -19, -6], "mean_distance_from_S_to_its_1_nearest_O_Å": [1.687, 1.689, 1.69, 1.693, 1.698], "mean_distance_from_an_empty_site_of_Si_to_its_neighbours_less_any_that_has_left_its_site_Å": [1.614, 1.619, 1.624, 1.631, 1.638]}, "(+2/0)_above_the_valence_band_eV": [3.947, 3.93, 3.916, 3.878, null], "(0/-2)_above_the_valence_band_eV": [5.384, 5.372, 5.357, 5.357, null]}, "uniaxial_stress_along_[1 0 0]_unless_another_is_named": {"strain_%": [-1.0, 0.0, 1.0], "stress_GPa": [-0.8, 0.0, 0.8], "volume_change_per_unit_strain": 0.89, "band_gap_eV": [7.733, 7.702, 7.657], "rise_of_the_valence_top_beyond_its_mean_slope_meV": [0, 0, 13], "charge_+2": {"direction": ["[1 0 0]", null, "[1 1 0]"], "change_in_formation_energy_meV": [-59, 0, 20], "the_same_at_the_conduction_band_meV": [3, 0, -70], "mean_distance_from_S_to_its_3_nearest_O_Å": [1.541, 1.542, 1.542], "mean_distance_from_an_empty_site_of_Si_to_its_neighbours_less_any_that_has_left_its_site_Å": [1.643, 1.654, 1.651]}, "charge_0": {"direction": ["[1 1 0]", null, "[0 1 0]"], "change_in_formation_energy_meV": [-48, 0, -81], "mean_distance_from_S_to_its_2_nearest_O_Å": [1.606, 1.606, 1.61], "mean_distance_from_an_empty_site_of_Si_to_its_neighbours_less_any_that_has_left_its_site_Å": [1.482, 1.478, 1.487]}, "charge_-2": {"direction": ["[1 0 0]", null, "[0 1 0]"], "change_in_formation_energy_meV": [-8, 0, -81], "mean_distance_from_S_to_its_1_nearest_O_Å": [1.69, 1.69, 1.691], "mean_distance_from_an_empty_site_of_Si_to_its_neighbours_less_any_that_has_left_its_site_Å": [1.621, 1.624, 1.626]}, "(+2/0)_above_the_valence_band_eV": [3.921, 3.916, 3.865], "(0/-2)_above_the_valence_band_eV": [5.377, 5.357, 5.357]}}, "run_times": ["HSE06 relaxation and search for lower states of the perfect supercell, in the DFT code (144 atoms): 24 s on one H200.", "HSE06 relaxation and search for lower states, in the DFT code, 3 runs (143 atoms): 24 to 27 s each on one H100.", "HSE06 relaxations and searches for lower states under strain of the perfect supercell, in the DFT code, 2 runs (144 atoms): 36 to 37 s each on one H100.", "HSE06 relaxations and searches for lower states under strain of the perfect supercell, in the DFT code, 3 runs (144 atoms): 38 to 68 s each on one H200.", "HSE06 relaxations and searches for lower states under strain, in the DFT code, 3 runs (143 atoms): 145 to 159 s each on one H100.", "DD-r²SCAN relaxation and search for lower states of the perfect supercell, in the DFT code (144 atoms): 47 s on one H200.", "DD-r²SCAN relaxation and search for lower states, in the DFT code, 3 runs (143 atoms): 38 to 69 s each on one H100.", "r²SCAN relaxation and search for lower states of the perfect supercell, in the DFT code (144 atoms): 97 s on 8 vCPUs (AMD EPYC).", "r²SCAN relaxation and search for lower states, in the DFT code, 3 runs (143 atoms): 119 to 209 s each on 8 vCPUs (AMD EPYC 9755)."]}